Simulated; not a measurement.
{"reaction": "Ta(CH3)3Br2 + Al(CH3)3 → Ta(CH3)4Br + Al(CH3)2Br", "what": "Exchange of ligands in the gas: Br on Ta changes places with CH3 on the Al of Al(CH3)3.", "about": "One reaction of two uncharged molecules in the gas. The first is a precursor for atomic layer or chemical vapour deposition, a fragment of one or the product of its earlier exchanges, and the other a co-reactant, etchant, by-product or radical that it may meet. Such reactions run where doses overlap, and are only analogues of those on a surface. The reaction was listed by rule, so the same pair may react faster in another way, and its molecules may never have been made. Each is taken as a monomer, though some, such as BH3 and many of Al's, dimerise. Formulas show which atoms are joined, and no multiple bonds.", "method": {"program": "PySCF 2.15.1, in Gaussian basis sets with density fitting. Elements beyond Kr have scalar-relativistic core potentials, and lighter ones no relativity.", "search": "The learned potential OrbMol-v2 searched each molecule's shapes, conformers and spins. It sought the path from random guesses with the bonds half made, and by drawing the free molecules together, and followed each saddle down on both sides. Isomers of one complex are taken to interconvert freely.", "structures": "The lowest few forms of each molecule and the lowest path's saddles were relaxed in ωB97X-D3(BJ), in def2-TZVP with def2-SVP on C and H. So were that path's intermediates, and the reactants' complex and the deepest one where the potential binds them by over 34 kJ/mol, in one whole spin. That functional also gave the harmonic vibrations (by finite differences), the dipoles, the Mayer bond orders and the Hirshfeld charges, whose free atoms are spherical, spin-restricted Hartree–Fock ones.", "energies": "Single points on those structures in def2-TZVPD, with no counterpoise correction. ωB97M-V is the main method, and each molecule has the spin that is lowest in it. Open shells are unrestricted, and so is a singlet saddle, pair's complex or molecule with a partly filled d shell, where ωB97X-D3(BJ) finds that lower. Those states were tested for stability only in that functional, from which the others start. The d⁰ molecules of Cr, Ru and Os were tested too, unless a doubt says otherwise, but are taken as open shells only where all four functionals prefer that by 8 kJ/mol or more, since exact exchange favours it. Other singlet molecules are restricted and untested. r²SCAN has no exact exchange, and usually puts barriers too low. Spin–orbit coupling is left out, but for the levels of free O, OH and halogen atoms, which are from separate first-order PBE0 runs in our DFT code.", "CCSD(T)": "On restricted Hartree–Fock orbitals with a frozen core, in def2-TZVPP, plus MP2's change on going to def2-QZVPP. It isn't extrapolated to a complete basis. Transition metals' outer s and p shells, and the d shells of Ga to Br and In to I, are correlated in these valence bases with no counterpoise correction, which overbinds their saddles and complexes (by up to 26 kJ/mol, or 39%, in a few tests in MP2).", "thermal_terms": "Ideal gases at 1 bar, of rigid rotors with unscaled harmonic vibrations, each in one conformer. The entropy of modes under about 100 cm⁻¹ is damped by Grimme's formula. All the methods share these terms."}, "known_errors": ["Against measurements on small molecules, ωB97M-V missed three of our five marks. Its reaction enthalpies are off by 7 kJ/mol on average (8%) in 27 cases with no transition metal, which passed, and by 20 (24%) in 14 with one, which missed. Its 16 rates of abstraction are off threefold on average, which passed. Its 12 other rates are off twentyfold, and their changes between like cases by 106%, which missed. The worst are its only two of transition metals: Ti(NMe2)4 with NH3 is ten million times too slow, for no known reason, and Fe(CO)4 with H2, which changes spin, 20,000 times too fast. Its 20 activation energies are off by 7 kJ/mol (42%), which missed. In that order CCSD(T), which lacks that Ti case, is off by 6%, 16%, elevenfold, eightfold and 21%. Four more cases have no calculated rate. Nearly all the rates are of silanes and germanes, and none is of Mo, W, Ru, Rh or Ir, nor of an exchange between centres, a silylation, an addition to an oxo or a transfer of O.", "In 47 random cases with a rate, most of them small, a separate search from other random starts gave one over ten times higher in 1 (2%), by 300,000 times, and over ten times lower in 2.", "DFT refines only the potential's lowest saddle for a stage, unless that fails. "], "molecules": {"Ta(CH3)3Br2": {"spin": "singlet", "reacting_bonds": ["Ta–Br 2.47 Å, order 1.09"], "charges_e": ["Ta +0.65"], "dipole_D": 0.23, "symmetry_number": 6}, "Al(CH3)3": {"spin": "singlet", "reacting_bonds": ["Al–C 1.96 Å, order 1.05"], "dipole_D": 0.01, "symmetry_number": 6}, "Ta(CH3)4Br": {"spin": "singlet", "reacting_bonds": ["Ta–C 2.13 Å, order 1.11"], "charges_e": ["Ta +0.71"], "dipole_D": 1.94, "symmetry_number": 3}, "Al(CH3)2Br": {"spin": "singlet", "reacting_bonds": ["Al–Br 2.27 Å, order 1.12"], "charges_e": ["Al +0.55"], "dipole_D": 2.3, "symmetry_number": 2}}, "reaction_enthalpy_at_298_K_kJ_mol": {"ωB97M-V": 13.0, "PW6B95-D3(BJ)": 21.8, "PBE0-D3(BJ)": 19.8, "r²SCAN-D4": 19.5, "CCSD(T)": 19.9, "range": "8.8 kJ/mol, 47% of their mean size", "signs": "agree"}, "of_which_zero_point_kJ_mol": -0.7, "reaction_entropy_at_298_K_J_mol_K": 19.8, "ωB97M-V_reaction_free_energy_at_1_bar_kJ_mol": {"100 °C": 5.5, "200 °C": 3.2, "300 °C": 0.9, "400 °C": -1.5}, "paths": [{"whole_spin": "singlet", "tries": 128, "path": "The lowest found, which DFT didn't confirm whole, so it has no rate. A lower one may exist.", "stages": [{"no_saddle_in_DFT": "The potential has one between the reactants' complex and the products' complex. DFT converged no saddle from it.", "electronic_energy_of_the_potentials_saddle_over_the_free_reactants_kJ_mol": {"ωB97M-V": -36.4, "PW6B95-D3(BJ)": -43.3, "PBE0-D3(BJ)": -32.6, "r²SCAN-D4": -30.1, "range": "13.2 kJ/mol, 37% of their mean size", "signs": "agree"}}], "lowest_complexes_found": [{"what": "the products' complex", "enthalpy_over_the_free_reactants_at_298_K_kJ_mol": {"ωB97M-V": -68.8, "PW6B95-D3(BJ)": -66.1, "PBE0-D3(BJ)": -63.2, "r²SCAN-D4": -54.4, "range": "14.4 kJ/mol, 23% of their mean size", "signs": "agree"}, "entropy_at_298_K_J_mol_K": -193.0, "parting": ["Ta–Br 2.75 Å, order 0.50", "Al–C 3.87 Å, order 0.00"], "forming": ["Ta–C 2.17 Å, order 1.14", "Al–Br 2.43 Å, order 0.65"], "other_bonds_between_the_two": ["Br–Al 2.43 Å, order 0.64"], "charge_on_the_first_reactants_atoms_e": 0.13}]}], "run_times": ["search over shapes, conformers and spins, with the learned potential OrbMol-v2, 4 runs (10 to 18 atoms): 22 to 54 s each on 4 vCPUs (AMD EPYC, Intel Xeon).", "ωB97X-D3(BJ) relaxations and vibrations, and single points in four functionals, in PySCF, 2 runs (15 to 18 atoms): 734 to 1,139 s each on 8 vCPUs (AMD EPYC).", "ωB97X-D3(BJ) relaxations and vibrations, and single points in four functionals, in PySCF, 2 runs (10 to 13 atoms): 243 to 320 s each on 4 vCPUs (AMD EPYC).", "search for a reaction's path, with the learned potential OrbMol-v2, 2 runs (28 atoms): 1,357 to 1,470 s each on 16 vCPUs (AMD EPYC).", "ωB97X-D3(BJ) saddle search and vibrations, and single points in four functionals, in PySCF (28 atoms): 29,357 s on 16 vCPUs (Intel Xeon).", "ωB97X-D3(BJ) relaxation of a complex, its vibrations, and single points in four functionals, in PySCF, 2 runs (28 atoms): 3,650 to 8,326 s each on 16 vCPUs (AMD EPYC, Intel Xeon).", "CCSD(T) in a triple-zeta basis, and MP2 in that and a quadruple-zeta one, in PySCF, 2 runs (15 to 18 atoms): 3,010 to 6,796 s each on 32 vCPUs (AMD EPYC).", "CCSD(T) in a triple-zeta basis, and MP2 in that and a quadruple-zeta one, in PySCF, 2 runs (10 to 13 atoms): 348 to 398 s each on 8 vCPUs (AMD EPYC)."]}